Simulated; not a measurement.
{"series": "On bare NiO(100), one Ni atom takes 2 Cl and then one PMe₃ after another", "what_changes": "their number", "about": "These values are gathered from the members' own records, and the series may have further members that aren't given here. A pair of members is compared in the methods that have both. The methods disagree on it if two put it in opposite orders, each by more than any stated margin, and it's otherwise too close to tell if one is within that margin. Signs are counted likewise. A percentage is null where the mean size is within the margin. Agreement between methods doesn't show that they're right.", "quantities": [{"quantity": "the energy to take up the last ligand, in eV", "methods_and_checks": ["A model of a step in thermal atomic layer etching. Materials and reagents are varied systematically, so this pair needn't be a known or workable etch. Each value is the energy of its equation's right side less the left, so a large positive one is a very unfavourable step. What isn't in square brackets is a gas. Each gas is the one written molecule, though some would condense or form dimers, as those of Al and Ga do strongly. Plane-wave PAW DFT, with no zero-point terms. Learned potentials proposed the structures, r²SCAN+rVV10 converged them, and any other method is a single point on those. RPBE has no dispersion term, so can put a state that dispersion binds, as it does a large adsorbed molecule, far too high. This sort of step hasn't been checked against measurements on surfaces. With two or more ligands on the atom, one search alone can miss a far lower form. "], "members": [{"member": "1", "note": "[Ni with 2 Cl, 2 H] + PMe₃ → [Ni with 2 Cl and 1 PMe₃, 2 H]. PMe₃ is trimethylphosphine. HSE06-D3(BJ) is less sure here. Its own record lists a doubt.", "r²SCAN+rVV10": -1.7, "HSE06-D3(BJ)": -1.58, "rev-vdW-DF2": -1.66, "RPBE": -0.52, "ωB97M-V": -1.47}, {"member": "2", "note": "[Ni with 2 Cl and 1 PMe₃, 2 H] + PMe₃ → [Ni with 2 Cl and 2 PMe₃, 2 H]. With 2 Cl and 2 PMe₃, a form with a ligand on a neighbouring atom may lie lower. With 2 Cl and 2 PMe₃, the Ni atom has moved 3.2 Å from its site, and is already partly removed. PMe₃ is trimethylphosphine. HSE06-D3(BJ) is less sure here.", "r²SCAN+rVV10": -0.83, "HSE06-D3(BJ)": -0.71, "rev-vdW-DF2": -0.85, "RPBE": 0.02}], "agreement": {"margin": 0.03, "all methods but RPBE": {"on_each_member's_sign": {"agree": 2, "disagree": 0}, "on_each_pair's_order": {"agree": 1, "disagree": 0}}, "all methods": {"on_each_member's_sign": {"agree": 1, "disagree": 0, "too_close_to_tell": 1}, "on_each_pair's_order": {"agree": 1, "disagree": 0}}, "HSE06-D3(BJ) against r²SCAN+rVV10": {"on_each_member's_sign": {"agree": 2, "disagree": 0}, "on_each_pair's_order": {"agree": 1, "disagree": 0}, "mean_difference": 0.12, "mean_absolute_difference_as_percent_of_the_mean_size": 9.5, "mean_absolute_difference_in_changes_between_members_as_percent_of_their_mean_size": 0.0}, "rev-vdW-DF2 against r²SCAN+rVV10": {"on_each_member's_sign": {"agree": 2, "disagree": 0}, "on_each_pair's_order": {"agree": 1, "disagree": 0}, "mean_difference": 0.01, "mean_absolute_difference_as_percent_of_the_mean_size": 2.4, "mean_absolute_difference_in_changes_between_members_as_percent_of_their_mean_size": 6.9}, "RPBE against r²SCAN+rVV10": {"on_each_member's_sign": {"agree": 1, "disagree": 0, "too_close_to_tell": 1}, "on_each_pair's_order": {"agree": 1, "disagree": 0}, "mean_difference": 1.01, "mean_absolute_difference_as_percent_of_the_mean_size": 80.2, "mean_absolute_difference_in_changes_between_members_as_percent_of_their_mean_size": 37.9}}}, {"quantity": "the energy for the atom to leave with its ligands, in eV", "methods_and_checks": ["A model of a step in thermal atomic layer etching. Materials and reagents are varied systematically, so this pair needn't be a known or workable etch. Each value is the energy of its equation's right side less the left, so a large positive one is a very unfavourable step. What isn't in square brackets is a gas. Each gas is the one written molecule, though some would condense or form dimers, as those of Al and Ga do strongly. Plane-wave PAW DFT, with no zero-point terms. Learned potentials proposed the structures, r²SCAN+rVV10 converged them, and any other method is a single point on those. RPBE has no dispersion term, so can put a state that dispersion binds, as it does a large adsorbed molecule, far too high. This sort of step hasn't been checked against measurements on surfaces. With two or more ligands on the atom, one search alone can miss a far lower form. "], "members": [{"member": "1", "note": "[Ni with 2 Cl and 1 PMe₃, 2 H] → [vacancy, 2 H] + NiCl₂(PMe₃). In r²SCAN+rVV10 another spin of NiCl₂(PMe₃) lies within 0.3 eV, which the other methods didn't calculate and may prefer. The Ni ion's spin changes, on which methods differ much. HSE06-D3(BJ) is less sure here. Its own record lists a doubt.", "r²SCAN+rVV10": 3.17, "HSE06-D3(BJ)": 3.44, "rev-vdW-DF2": 2.21, "RPBE": 0.49, "ωB97M-V": 3.24}, {"member": "2", "note": "[Ni with 2 Cl and 2 PMe₃, 2 H] → [vacancy, 2 H] + NiCl₂(PMe₃)₂. With 2 Cl and 2 PMe₃, a form with a ligand on a neighbouring atom may lie lower. With 2 Cl and 2 PMe₃, the Ni atom has moved 3.2 Å from its site, and is already partly removed. In r²SCAN+rVV10 another spin of NiCl₂(PMe₃)₂ lies within 0.3 eV, which the other methods didn't calculate and may prefer. The Ni ion's spin changes, on which methods differ much. HSE06-D3(BJ) is less sure here.", "r²SCAN+rVV10": 2.34, "HSE06-D3(BJ)": 2.54, "rev-vdW-DF2": 1.54, "RPBE": -0.56}], "agreement": {"margin": 0.03, "all methods but RPBE": {"on_each_member's_sign": {"agree": 2, "disagree": 0}, "on_each_pair's_order": {"agree": 1, "disagree": 0}}, "all methods": {"on_each_member's_sign": {"agree": 1, "disagree": 1}, "on_each_pair's_order": {"agree": 1, "disagree": 0}}, "HSE06-D3(BJ) against r²SCAN+rVV10": {"on_each_member's_sign": {"agree": 2, "disagree": 0}, "on_each_pair's_order": {"agree": 1, "disagree": 0}, "mean_difference": 0.235, "mean_absolute_difference_as_percent_of_the_mean_size": 8.5, "mean_absolute_difference_in_changes_between_members_as_percent_of_their_mean_size": 8.4}, "rev-vdW-DF2 against r²SCAN+rVV10": {"on_each_member's_sign": {"agree": 2, "disagree": 0}, "on_each_pair's_order": {"agree": 1, "disagree": 0}, "mean_difference": -0.88, "mean_absolute_difference_as_percent_of_the_mean_size": 31.9, "mean_absolute_difference_in_changes_between_members_as_percent_of_their_mean_size": 19.3}, "RPBE against r²SCAN+rVV10": {"on_each_member's_sign": {"agree": 1, "disagree": 1}, "on_each_pair's_order": {"agree": 1, "disagree": 0}, "mean_difference": -2.79, "mean_absolute_difference_as_percent_of_the_mean_size": 101.3, "mean_absolute_difference_in_changes_between_members_as_percent_of_their_mean_size": 26.5}}}, {"quantity": "the energy of the whole removal from this site, in eV", "methods_and_checks": ["A model of a step in thermal atomic layer etching. Materials and reagents are varied systematically, so this pair needn't be a known or workable etch. Each value is the energy of its equation's right side less the left, so a large positive one is a very unfavourable step. What isn't in square brackets is a gas. Each gas is the one written molecule, though some would condense or form dimers, as those of Al and Ga do strongly. Plane-wave PAW DFT, with no zero-point terms. Learned potentials proposed the structures, r²SCAN+rVV10 converged them, and any other method is a single point on those. RPBE has no dispersion term, so can put a state that dispersion binds, as it does a large adsorbed molecule, far too high. This sort of step hasn't been checked against measurements on surfaces. With two or more ligands on the atom, one search alone can miss a far lower form. "], "members": [{"member": "1", "note": "[surface] + 2 HCl + PMe₃ → [vacancy, 2 H] + NiCl₂(PMe₃). In r²SCAN+rVV10 another spin of NiCl₂(PMe₃) lies within 0.3 eV, which the other methods didn't calculate and may prefer. The Ni ion's spin changes, on which methods differ much. HSE06-D3(BJ) is less sure here. Its own record lists a doubt.", "r²SCAN+rVV10": -1.04, "HSE06-D3(BJ)": -0.68, "rev-vdW-DF2": -1.76, "RPBE": -1.45, "ωB97M-V": -0.48}, {"member": "2", "note": "[surface] + 2 HCl + 2 PMe₃ → [vacancy, 2 H] + NiCl₂(PMe₃)₂. In r²SCAN+rVV10 another spin of NiCl₂(PMe₃)₂ lies within 0.3 eV, which the other methods didn't calculate and may prefer. The Ni ion's spin changes, on which methods differ much. HSE06-D3(BJ) is less sure here.", "r²SCAN+rVV10": -2.69, "HSE06-D3(BJ)": -2.3, "rev-vdW-DF2": -3.29, "RPBE": -2.5, "ωB97M-V": -2.07}], "agreement": {"margin": 0.03, "all methods but RPBE": {"on_each_member's_sign": {"agree": 2, "disagree": 0}, "on_each_pair's_order": {"agree": 1, "disagree": 0}}, "all methods": {"on_each_member's_sign": {"agree": 2, "disagree": 0}, "on_each_pair's_order": {"agree": 1, "disagree": 0}}, "HSE06-D3(BJ) against r²SCAN+rVV10": {"on_each_member's_sign": {"agree": 2, "disagree": 0}, "on_each_pair's_order": {"agree": 1, "disagree": 0}, "mean_difference": 0.375, "mean_absolute_difference_as_percent_of_the_mean_size": 20.1, "mean_absolute_difference_in_changes_between_members_as_percent_of_their_mean_size": 1.8}, "rev-vdW-DF2 against r²SCAN+rVV10": {"on_each_member's_sign": {"agree": 2, "disagree": 0}, "on_each_pair's_order": {"agree": 1, "disagree": 0}, "mean_difference": -0.66, "mean_absolute_difference_as_percent_of_the_mean_size": 35.4, "mean_absolute_difference_in_changes_between_members_as_percent_of_their_mean_size": 7.3}, "ωB97M-V against r²SCAN+rVV10": {"on_each_member's_sign": {"agree": 2, "disagree": 0}, "on_each_pair's_order": {"agree": 1, "disagree": 0}, "mean_difference": 0.59, "mean_absolute_difference_as_percent_of_the_mean_size": 31.6, "mean_absolute_difference_in_changes_between_members_as_percent_of_their_mean_size": 3.6}, "RPBE against r²SCAN+rVV10": {"on_each_member's_sign": {"agree": 2, "disagree": 0}, "on_each_pair's_order": {"agree": 1, "disagree": 0}, "mean_difference": -0.11, "mean_absolute_difference_as_percent_of_the_mean_size": 16.1, "mean_absolute_difference_in_changes_between_members_as_percent_of_their_mean_size": 36.4}}}, {"quantity": "the energy of the whole removal from the bulk crystal, in eV", "methods_and_checks": ["A model of a step in thermal atomic layer etching. Materials and reagents are varied systematically, so this pair needn't be a known or workable etch. Each value is the energy of its equation's right side less the left, so a large positive one is a very unfavourable step. What isn't in square brackets is a gas. Each gas is the one written molecule, though some would condense or form dimers, as those of Al and Ga do strongly. Plane-wave PAW DFT, with no zero-point terms. Learned potentials proposed the structures, r²SCAN+rVV10 converged them, and any other method is a single point on those. RPBE has no dispersion term, so can put a state that dispersion binds, as it does a large adsorbed molecule, far too high. This sort of step hasn't been checked against measurements on surfaces. With two or more ligands on the atom, one search alone can miss a far lower form. "], "members": [{"member": "1", "note": "[Ni's share of the crystal] + 2 HCl + PMe₃ → NiCl₂(PMe₃) + H₂O. In r²SCAN+rVV10 another spin of NiCl₂(PMe₃) lies within 0.3 eV, which the other methods didn't calculate and may prefer. The Ni ion's spin changes, on which methods differ much. Its own record lists a doubt.", "r²SCAN+rVV10": -0.62, "HSE06-D3(BJ)": -0.48, "rev-vdW-DF2": -1.43, "RPBE": -1.75, "ωB97M-V": -0.23}, {"member": "2", "note": "[Ni's share of the crystal] + 2 HCl + 2 PMe₃ → NiCl₂(PMe₃)₂ + H₂O. In r²SCAN+rVV10 another spin of NiCl₂(PMe₃)₂ lies within 0.3 eV, which the other methods didn't calculate and may prefer. The Ni ion's spin changes, on which methods differ much.", "r²SCAN+rVV10": -2.27, "HSE06-D3(BJ)": -2.09, "rev-vdW-DF2": -2.96, "RPBE": -2.8, "ωB97M-V": -1.82}], "agreement": {"margin": 0.03, "all methods but RPBE": {"on_each_member's_sign": {"agree": 2, "disagree": 0}, "on_each_pair's_order": {"agree": 1, "disagree": 0}}, "all methods": {"on_each_member's_sign": {"agree": 2, "disagree": 0}, "on_each_pair's_order": {"agree": 1, "disagree": 0}}, "HSE06-D3(BJ) against r²SCAN+rVV10": {"on_each_member's_sign": {"agree": 2, "disagree": 0}, "on_each_pair's_order": {"agree": 1, "disagree": 0}, "mean_difference": 0.16, "mean_absolute_difference_as_percent_of_the_mean_size": 11.1, "mean_absolute_difference_in_changes_between_members_as_percent_of_their_mean_size": 2.4}, "rev-vdW-DF2 against r²SCAN+rVV10": {"on_each_member's_sign": {"agree": 2, "disagree": 0}, "on_each_pair's_order": {"agree": 1, "disagree": 0}, "mean_difference": -0.75, "mean_absolute_difference_as_percent_of_the_mean_size": 51.9, "mean_absolute_difference_in_changes_between_members_as_percent_of_their_mean_size": 7.3}, "ωB97M-V against r²SCAN+rVV10": {"on_each_member's_sign": {"agree": 2, "disagree": 0}, "on_each_pair's_order": {"agree": 1, "disagree": 0}, "mean_difference": 0.42, "mean_absolute_difference_as_percent_of_the_mean_size": 29.1, "mean_absolute_difference_in_changes_between_members_as_percent_of_their_mean_size": 3.6}, "RPBE against r²SCAN+rVV10": {"on_each_member's_sign": {"agree": 2, "disagree": 0}, "on_each_pair's_order": {"agree": 1, "disagree": 0}, "mean_difference": -0.83, "mean_absolute_difference_as_percent_of_the_mean_size": 57.4, "mean_absolute_difference_in_changes_between_members_as_percent_of_their_mean_size": 36.4}}}]}